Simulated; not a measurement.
{"property": "binding of a point defect to a dislocation", "host": "Ru", "host_structure": "hcp", "dislocation": "prismatic ⟨a⟩ edge dislocation", "burgers_vector": "1/3⟨11-20⟩, 2.69 Å long", "line": "[0001]", "glide_plane": "{1-100}", "defect": "Sb in place of Ru", "series": ["Substitutes for Ru, and its vacancy, at the prismatic ⟨a⟩ edge dislocation in Ru, by defect", "Sb in place of Ru at the dislocations of Ru, by dislocation", "Substitutional Sb at the prismatic ⟨a⟩ edge dislocation in hcp elements, by host"], "definition": "The defect's energy in the perfect crystal less that at its best place found at the core, each over the same cell without it, so that a positive value means attraction. The defect is defined by the atoms added and removed, and may take any shape.", "cell": "A periodic cell of 648 atoms, 8.5 Å long along the line, has two straight dislocations of opposite sign. Each lies 21 Å from the nearest other, and the cell was strained to cancel its mean normal stresses across the line, which leaves shear stresses of up to 0.3 GPa. Like dislocations repeat every 37 Å on a glide plane, which makes a split or spread core narrower than a lone one. One dislocation takes the defect.", "method": "Plane-wave PAW DFT in our DFT code, at 0 K, with no vibrations or spin–orbit coupling. Every run has a cutoff of 330 eV (the middle of its fade, and below the program's default for many elements), with our DFT code's larger frozen core for Ru, and Gaussian smearing of 0.25 eV. PBEsol relaxed the structures, at its own lattice. The values in r²SCAN and RPBE are single points on those, scaled to each one's own volume. Each supercell's energy follows our DFT code's search for lower electronic states, magnetic ones included. The reference is a perfect supercell of 256 atoms with the same length along the line. Forces are under 0.02 eV/Å, with the atoms over 11 Å across the line from the defect held, on a 1×1×2 k-mesh that is shifted by a quarter step. Half-shifted meshes of 2×2×7 and 3×3×7 in the two cells, run from the same moments with no new search, change PBEsol's binding by +0.02 eV, which is added to each method's value. They also decide between places within 0.08 eV.", "search": "At the core the learned potential PET-MAD made 47 relaxations, from unlike sites and from random leaps. DFT relaxed 4 structures: the lowest of those and some sites picked for their strain or bonding. The perfect crystal was searched likewise, with 1 in DFT.", "known_errors": "This kind of calculation narrowly missed its check against measurements. r²SCAN gave 9 of 13 bindings within a factor of 1.5 (median error 18%), while H in Al, N in Fe, O in Ta and Ag in Al were 36 to 70% too weak. Differences between like cases had 13 of 16 signs right, but a median error of 53%, where 50% was allowed. That covers only the hosts Al, Fe, Ni, Cu, Ag, Ta and W. In a test with embedded-atom potentials, this cell bound a vacancy 27% more strongly in Mg and 57% more strongly in Zr than a cell over twice as wide. In 5 DFT repeats, a line at least half as long again changed the binding by 0.015 eV (3%) on average. In 11 random cases, a search twice as wide and from another seed changed none by over 0.03 eV (3%). On nine bindings in Al, Cu, Mo and W, eight of them in smaller cells, r²SCAN in VASP differed by 0.012 eV (2%) on average, and by at most 0.035 eV (9%). On 27 in Al, Nb and Ta it differed by 0.029 eV (4%) on average, and most for Fe, whose moments differed too: by 0.12 eV (14%) in Ta, and by 0.23 eV in Nb, where our DFT code found no binding. In 58 tests of r²SCAN, PBEsol and RPBE on small cells, these settings gave forces within 0.5% of those at 600 eV with the default cores.", "binding_energy_eV": {"PBEsol": 1.97, "r²SCAN": 1.93, "RPBE": 1.84}, "agreement": "All find attraction. They span 0.13 eV, or 7% of their mean size.", "by_place": {"about": "PBEsol's binding at each unlike place that it relaxed, on the relaxations' mesh, plus the finer meshes' change of the best place's binding. So the other rows can be 0.1 eV off.", "columns": ["x from the core's middle (Å)", "y", "the clean site's volume (% over the crystal's)", "nearest atoms", "binding (eV)"], "rows": [[-1.0, 1.4, 21.2, "11 Ru at 2.63–3.10 Å", 1.97], [0.5, 2.1, 11.1, "9 Ru at 2.52–2.98 Å", 1.76], [16.1, 0.2, 0.0, "12 Ru at 2.70–2.77 Å", 0.02, "between the dislocations"], [0.5, -3.7, -5.0, "12 Ru at 2.61–2.75 Å", -0.47]]}, "structures_in_PBEsol": {"about": "Of the main states. Atoms are given in Å from the guest, with z along the line, and at the core y normal to {1-100}. The crystal's nearest neighbours are 2.66 Å apart. A Löwdin charge depends on its basis, and suits only a comparison of the two places.", "clean_core": {"atoms_unlike_the_crystal's_by_common_neighbour_analysis_in_4.25_ang_of_line": {"bcc": 1, "other": 9}}, "at_the_core": {"ang_from_the_core's_middle": 1.7, "side": "away from the extra half-plane (stretched)", "clean_site's_Voronoi_volume_percent_over_the_crystal's": 21.2, "nearest_atoms": "11 Ru at 2.63–3.10 Å", "ang_off_its_site": 0.23, "host_atoms_that_moved_over_0.3_bonds": 0, "Lowdin_charge_e": 0.03, "moment_added_to_the_cell_muB": 0.0, "atoms": ["Sb 0.00 0.00 0.00", "Ru 0.11 -2.63 0.00", "Ru -1.64 2.11 0.00", "Ru 1.75 2.04 0.00", "Ru -1.80 0.59 -2.15", "Ru -1.80 0.59 2.16", "Ru 1.89 0.53 -2.16", "Ru 1.89 0.53 2.16", "Ru -1.10 -1.79 -2.19", "Ru -1.10 -1.79 2.19", "Ru 1.34 -1.76 -2.17", "Ru 1.34 -1.75 2.17", "Ru -3.33 -0.15 0.00", "Ru 0.07 2.65 -2.13", "Ru 0.07 2.65 2.13", "Ru 3.49 -0.19 0.00", "Ru -2.41 -2.59 0.00", "Ru 2.62 -2.62 0.00"]}, "in_the_perfect_crystal": {"nearest_atoms": "12 Ru at 2.69–2.76 Å", "ang_off_its_site": 0.0, "host_atoms_that_moved_over_0.3_bonds": 0, "Lowdin_charge_e": 0.13, "moment_added_to_the_cell_muB": 0.0, "atoms": ["Sb 0.00 0.00 0.00", "Ru -1.37 -0.79 -2.18", "Ru -1.37 -0.79 2.18", "Ru 1.38 -0.79 2.18", "Ru 0.00 1.59 2.18", "Ru 0.00 1.59 -2.18", "Ru 1.38 -0.79 -2.18", "Ru 2.75 0.01 0.00", "Ru 1.39 2.38 0.00", "Ru 1.37 -2.39 0.00", "Ru -1.39 2.38 0.00", "Ru -2.76 0.01 0.00", "Ru -1.37 -2.39 0.00", "Ru -2.69 1.56 -2.13", "Ru 0.00 -3.11 2.13", "Ru 0.00 -3.11 -2.13", "Ru -2.69 1.56 2.13", "Ru 2.70 1.56 -2.13", "Ru 2.70 1.56 2.13"]}}, "run_times": ["PBEsol relaxation of the host alone in the dipole's cell, with a search for lower electronic states, in our DFT code (648 atoms): 195 s on one H200.", "a search of a defect's sites and shapes, with the learned potential PET-MAD, 2 runs (256 to 648 atoms): 84 to 275 s each on 16 vCPUs (AMD EPYC).", "PBEsol relaxation of the defect in the dipole's cell, with a search for lower electronic states, in our DFT code, 3 runs (648 atoms): 137 to 149 s each on one H200.", "PBEsol relaxation of the defect in the dipole's cell, with a search for lower electronic states, in our DFT code (648 atoms): 158 s on one H100.", "PBEsol single point of the host alone in the dipole's cell, on a finer mesh, in our DFT code (648 atoms): 81 s on one H200.", "PBEsol single point of the defect in the dipole's cell, on a finer mesh, in our DFT code (648 atoms): 76 s on one H200.", "r²SCAN single point of the defect in the dipole's cell, with a search for lower electronic states, in our DFT code (648 atoms): 269 s on one H200.", "r²SCAN single point of the host alone in the dipole's cell, with a search for lower electronic states, in our DFT code (648 atoms): 259 s on one H200.", "RPBE single point of the defect in the dipole's cell, with a search for lower electronic states, in our DFT code (648 atoms): 143 s on one H200.", "RPBE single point of the host alone in the dipole's cell, with a search for lower electronic states, in our DFT code (648 atoms): 136 s on one H200.", "PBEsol relaxation of the host alone in the perfect supercell, with a search for lower electronic states, in our DFT code (256 atoms): 602 s on 16 vCPUs (AMD EPYC).", "PBEsol relaxation of the defect in the perfect supercell, with a search for lower electronic states, in our DFT code (256 atoms): 908 s on 16 vCPUs (AMD EPYC).", "PBEsol single point of the host alone in the perfect supercell, on a finer mesh, in our DFT code (256 atoms): 25 s on one H200.", "PBEsol single point of the defect in the perfect supercell, on a finer mesh, in our DFT code (256 atoms): 27 s on one H200.", "r²SCAN single point of the defect in the perfect supercell, with a search for lower electronic states, in our DFT code (256 atoms): 2,327 s on 16 vCPUs (AMD EPYC).", "r²SCAN single point of the host alone in the perfect supercell, with a search for lower electronic states, in our DFT code (256 atoms): 907 s on 16 vCPUs (AMD EPYC).", "RPBE single point of the defect in the perfect supercell, with a search for lower electronic states, in our DFT code (256 atoms): 977 s on 16 vCPUs (AMD EPYC).", "RPBE single point of the host alone in the perfect supercell, with a search for lower electronic states, in our DFT code (256 atoms): 582 s on 16 vCPUs (AMD EPYC)."]}